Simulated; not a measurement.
{"material": "I4/mmm Sr₂TiO₄(001) on P4/nmm TmOI(001)", "family": "junctions of semiconductors and insulators", "design": {"substrate": "TmOI", "film": "Sr2TiO4", "fit": 1}, "method": "One abrupt interface between two stoichiometric slabs in vacuum, at 0 K, with the film strained to the substrate. Indices are on the axes of each space group's standard setting. Each crystal was relaxed beforehand in r²SCAN+rVV10 in VASP. The learned potential PET-MAD ranked its faces and endings, and with D3 chose the arrangement, and but for magnetic metals and some other magnets set the film's thinning and inner displacements and each slab's far face, which DFT holds as they are. r²SCAN+rVV10 in our DFT code (PAW, 480 eV, dipole correction) relaxed up to 6 Å on each side of the interface, and the same atoms of each slab alone, for up to three pairs of endings. The values are those of the pair with the highest work of separation less the cost of its two cuts, which is the potential's less what the bare slabs gain in DFT. Band edges are those of the unstrained bulk crystals in HSE06, plus any spin–orbit shift from r²SCAN in VASP, lined up by the atoms' potentials in each slab's middle, and followed to the interface along any field there.", "check_against_measurements": {"summary": "The valence offsets were compared with published measurements on 103 pairs, whatever face was measured, and the conduction offsets on 40, many of them derived from measured gaps. They were 0.91 and 0.93 eV off (root mean square). Half of the valence offsets were within 0.38 eV, but 19 missed by over 1 eV, and the worst by 3.9 eV. Sorted afterwards, those with a face that is said to be made neutral by a partly filled plane, or with a warning of a field, did no better than predicting no change, and those with a gap of over 6 eV were about 1.2 eV off. The work and the dipole are unchecked. About a fifth of the library was added after this comparison: most of its magnets, ordered alloys and semimetals, every crystal of over 24 atoms, and those with Pr, Nd or a noble gas.", "properties": {"valence offset": {"bar": "missed, with a mean error in a change of 0.92 eV, against a bar of 0.35 and 1.76 for predicting no change", "least_change_taken_as_resolved": "0.95 eV"}, "conduction offset": {"bar": "missed, with a mean error in a change of 0.70 eV, against a bar of 0.35 and 1.42 for predicting no change", "least_change_taken_as_resolved": "0.95 eV"}}}, "known_limit": "Where our DFT code holds a lanthanide's 4f shell in the core, it uses pslibrary's PAW files with an added f projector. That projector was set by agreement with VASP, so a repeat in VASP isn't wholly independent. Our DFT code often warns that a k-mesh, which is shifted off Γ, lacks the crystal's symmetry. For 107 bulk crystals with that warning, the HSE06 gaps were within 0.1 eV of VASP's. Its effect on the slabs is untested.", "warnings": ["The 4f electrons of Tm are held in the core, as for a trivalent atom, by pslibrary's PAW files with an added f projector that was set by agreement with VASP.", "Nothing tests how far the two crystals would react in time, or whether this interface could be grown. Other faces, endings or oxygen contents can give very different values."], "substrate": {"formula": "TmOI", "space_group": "P4/nmm", "lattice_lengths_A": [3.853, 3.853, 9.14], "face": "(001)", "cells_in_the_ending": 1, "outer_planes_before_relaxing": "I, Tm at 1.9 Å, O₂ at 3.0 Å", "on_the_relaxed_bare_face": "each element's outermost atom lies at a depth of 0.0 Å for I, 1.9 Å for Tm and 3.0 Å for O", "hse06_gap_eV": 4.01, "r2scan_rvv10_gap_without_spin_orbit_coupling_eV": 3.72, "spin_orbit_coupling_included": true, "bare_ionisation_energy_eV": 6.48, "bare_electron_affinity_eV": 2.47}, "film": {"formula": "Sr2TiO4", "space_group": "I4/mmm", "lattice_lengths_A": [3.881, 3.881, 12.579], "face": "(001)", "cells_in_the_ending": 1, "outer_planes_before_relaxing": "SrO, TiO₂ at 2.0 Å", "on_the_relaxed_bare_face": "each element's outermost atom lies at a depth of 0.0 Å for O, 0.2 Å for Sr and 2.0 Å for Ti", "note": "The lattice lengths are the unstrained crystal's, and the bare levels the strained film's.", "hse06_gap_eV": 3.53, "r2scan_rvv10_gap_without_spin_orbit_coupling_eV": 2.43, "spin_orbit_coupling_included": true, "bare_ionisation_energy_eV": 4.82, "bare_electron_affinity_eV": 1.29}, "fit": "1 cell of Sr₂TiO₄(001) on 1 of TmOI(001), with [100] along [100], in 14.8 Å² and 33 atoms; the film is strained by −0.7% and −0.7% in the plane and +0.7% along its normal", "values": {"valence_offset_eV": 1.77, "conduction_offset_eV": 1.3, "work_of_separation_J_per_m2": 0.3, "shortest_distance_across_A": 3.62, "interface_dipole_eV": 0.11, "alignment": "staggered (type II), with the lower conduction edge in TmOI and the higher valence edge in Sr₂TiO₄"}, "standard_errors": {}, "definitions": {"valence_offset_eV": "The film's valence edge less the substrate's.", "conduction_offset_eV": "The film's conduction edge less the substrate's.", "work_of_separation_J_per_m2": "The energy to part the interface into two relaxed slabs, with the film still strained.", "shortest_distance_across_A": "The shortest distance between an atom of the substrate and one of the film.", "interface_dipole_eV": "How far joining raises the film's levels against the substrate's, from where a common vacuum level puts them."}, "search": ["the learned potential PET-MAD, with D3's dispersion, relaxed 32 placings, and has a work of separation of 0.52 J/m² for this one", "TmOI ends, before relaxing and in one cell of its face, in I, Tm at 1.9 Å, O₂ at 3.0 Å", "Sr₂TiO₄ ends, before relaxing and in one cell of its face, in SrO, TiO₂ at 2.0 Å", "the potential has no spin, and was given Y in place of Tm"], "other_endings": [], "bonding": "shortest distance across 3.62 Å (Sr–I, the film's atom first); contacts within 1.17 times their covalent radii and 0.7 Å of both atoms' shortest: Sr–I 6.7 per nm² at 3.62 Å", "structure": {"cell_A": [[3.853, 0.0, 0.0], [0.0, 3.853, 0.0], [0.0, 0.0, 50.4]], "symbols": "I Tm O O Tm I I Tm O O Tm I O Sr Ti O O Sr O O Sr Ti O O Sr O O Sr Ti O O Sr O", "substrate_atoms": 12, "positions_from_the_learned_potential_A": [[1.93, 3.85, 7.55], [0.0, 1.92, 9.47], [0.0, 3.85, 10.59], [1.93, 1.92, 10.59], [1.93, 0.0, 11.7], [0.0, 1.93, 13.59], [1.93, 0.0, 16.83], [3.85, 1.93, 18.71], [0.0, 0.0, 19.85], [1.93, 1.93, 19.85], [1.93, 0.0, 20.93], [0.0, 1.92, 22.88], [1.92, 0.03, 42.85], [0.0, 1.96, 42.69], [1.92, 0.04, 40.9], [1.92, 1.96, 40.89], [3.85, 0.03, 40.89], [3.85, 1.96, 39.03], [1.92, 0.03, 38.88], [3.85, 1.96, 36.55], [1.93, 0.03, 36.4], [3.85, 1.96, 34.55], [3.85, 0.03, 34.55], [1.93, 1.96, 34.55], [1.93, 0.03, 32.7], [3.85, 1.96, 32.55], [1.92, 0.03, 30.25], [0.0, 1.96, 30.06], [1.93, 0.04, 28.2], [1.93, 1.96, 28.23], [3.85, 0.03, 28.23], [0.0, 1.97, 26.38], [1.92, 0.03, 26.28]], "relaxed_positions_A": [[1.93, 3.85, 7.55], [0.0, 1.92, 9.47], [0.0, 3.85, 10.59], [1.93, 1.92, 10.59], [1.93, 0.0, 11.7], [0.0, 1.93, 13.59], [1.93, 0.0, 16.83], [3.85, 1.93, 18.73], [0.0, 0.0, 19.79], [1.93, 1.93, 19.79], [1.93, 0.0, 20.85], [0.0, 1.93, 22.73], [1.92, 0.03, 42.77], [0.0, 1.97, 42.61], [1.92, 0.04, 40.82], [1.92, 1.96, 40.81], [3.85, 0.04, 40.81], [3.85, 1.96, 38.95], [1.92, 0.04, 38.8], [3.85, 1.96, 36.47], [1.93, 0.04, 36.32], [3.85, 1.96, 34.47], [3.85, 0.04, 34.47], [1.93, 1.96, 34.47], [1.93, 0.04, 32.62], [3.85, 1.96, 32.47], [1.93, 0.04, 30.15], [-0.0, 1.96, 30.01], [1.93, 0.04, 28.14], [1.93, 1.96, 28.15], [3.85, 0.04, 28.15], [-0.0, 1.96, 26.35], [1.93, 0.03, 26.18]], "largest_force_eV_per_A": 0.05}, "notes_on_the_results": {"warnings": ["In the slab of TmOI, the elements' potentials have shifted from the bulk's by amounts that differ by 0.31 eV, and their mean places its edges."]}, "run_times": ["structure search with the learned potential PET-MAD and D3 (33 atoms): 96 s on 16 vCPUs (Intel Xeon).", "r²SCAN+rVV10 potentials and edges of a bulk crystal in our DFT code, 2 runs (6 to 7 atoms): 4 to 6 s each on 16 vCPUs (AMD EPYC).", "HSE06 band edges of a bulk crystal in our DFT code (6 atoms): 29 s on 16 vCPUs (AMD EPYC).", "HSE06 band edges of a bulk crystal in our DFT code (7 atoms): 5 s on 16 vCPUs (AMD EPYC).", "r²SCAN+rVV10 relaxation of a slab in our DFT code, 3 runs (12 to 33 atoms): 26 to 154 s each on 16 vCPUs (AMD EPYC, Intel Xeon).", "r²SCAN+rVV10 single point of a slab in our DFT code, 3 runs (12 to 33 atoms): 8 to 119 s each on 16 vCPUs (AMD EPYC, Intel Xeon)."]}